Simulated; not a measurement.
{"series": "Selective deposition: each precursor on a layer of aniline on bare Co(0001)", "what_changes": "the precursor", "about": "These values are gathered from the members' own records, and the series may have further members that aren't given here. A pair of members is compared in the methods that have both. The methods disagree on it if two put it in opposite orders, each by more than any stated margin, and it's otherwise too close to tell if one is within that margin. Signs are counted likewise. A percentage is null where the mean size is within the margin. Agreement between methods doesn't show that they're right.", "quantities": [{"quantity": "the whole precursor's adsorption energy on the full layer, in eV", "methods_and_checks": ["Plane-wave PAW DFT on slabs in the DFT code. Learned potentials proposed the structures, r²SCAN+rVV10 converged them, and any other method is a single point on those. Energies have no zero-point terms. Each member has the fastest of its searched reactions, by transition-state theory at 250 °C and 10 Pa, so the sort can change along the series. A product can fall back until its by-product leaves, or until a further step uses it up, which is assumed to take a second. An H atom that splits off an arriving molecule on a metal is assumed not to return. The layer is one packing in a small periodic cell, on an ideal slab, and a missing molecule repeats in every cell. A real layer has a range of gaps, and boundaries and dirt, and can spread aside to make room. A co-reactant can also change it, as by hydrolysing a silane's remaining ligands. So these numbers don't say whether a real film grows. No barrier in a layer has been checked against a measurement. Forty cases on layers were searched again, from another seed and with twice the effort. In r²SCAN+rVV10, 76 bound states moved by 0.06 eV on average (5% of the binding), and three were lower by 0.2 to 0.9 eV. 126 reactions' tops moved by 0.15 eV (13% of their mean distance from the gas's level): 12 were lower by 0.2 to 1.3 eV, and 14 higher by 0.2 to 1.0. So the fastest rate at 250 °C moved over a hundredfold on 17 of 75 faces. Both searches share their potentials and their rules for sites, and can miss the same path. These are calculated steps on ideal slabs, and no forecast of whether or where a film grows, even where the methods agree. A rule that we built on such steps called 22 of 50 published cases of selective deposition rightly (44%), where always saying “no selectivity” gets 25."], "members": [{"member": "CoCp(CO)₂ [dicarbonyl(cyclopentadienyl)cobalt]", "r²SCAN+rVV10": -0.8, "rev-vdW-DF2": -0.71, "optB88-vdW": -0.94}, {"member": "CoCp₂ [bis(cyclopentadienyl)cobalt]", "r²SCAN+rVV10": -0.73, "rev-vdW-DF2": -0.93, "optB88-vdW": -1.15}, {"member": "HfCl₄ [hafnium tetrachloride]", "r²SCAN+rVV10": -2.12, "rev-vdW-DF2": -1.79, "optB88-vdW": -1.94}, {"member": "MoCl₅ [molybdenum pentachloride]", "r²SCAN+rVV10": -3.6, "rev-vdW-DF2": -2.99, "optB88-vdW": -3.27}, {"member": "MoO₂Cl₂ [dichlorodioxomolybdenum]", "r²SCAN+rVV10": -1.93, "rev-vdW-DF2": -1.35, "optB88-vdW": -1.36}, {"member": "Ru(EtCp)₂ [bis(ethylcyclopentadienyl)ruthenium]", "r²SCAN+rVV10": -0.87, "rev-vdW-DF2": -1.0, "optB88-vdW": -1.29}]}, {"quantity": "the energy of the fastest reaction's top on the full layer, from the reactants, in eV", "methods_and_checks": ["Plane-wave PAW DFT on slabs in the DFT code. Learned potentials proposed the structures, r²SCAN+rVV10 converged them, and any other method is a single point on those. Energies have no zero-point terms. Each member has the fastest of its searched reactions, by transition-state theory at 250 °C and 10 Pa, so the sort can change along the series. A product can fall back until its by-product leaves, or until a further step uses it up, which is assumed to take a second. An H atom that splits off an arriving molecule on a metal is assumed not to return. The layer is one packing in a small periodic cell, on an ideal slab, and a missing molecule repeats in every cell. A real layer has a range of gaps, and boundaries and dirt, and can spread aside to make room. A co-reactant can also change it, as by hydrolysing a silane's remaining ligands. So these numbers don't say whether a real film grows. No barrier in a layer has been checked against a measurement. Forty cases on layers were searched again, from another seed and with twice the effort. In r²SCAN+rVV10, 76 bound states moved by 0.06 eV on average (5% of the binding), and three were lower by 0.2 to 0.9 eV. 126 reactions' tops moved by 0.15 eV (13% of their mean distance from the gas's level): 12 were lower by 0.2 to 1.3 eV, and 14 higher by 0.2 to 1.0. So the fastest rate at 250 °C moved over a hundredfold on 17 of 75 faces. Both searches share their potentials and their rules for sites, and can miss the same path. These are calculated steps on ideal slabs, and no forecast of whether or where a film grows, even where the methods agree. A rule that we built on such steps called 22 of 50 published cases of selective deposition rightly (44%), where always saying “no selectivity” gets 25."], "members": [{"member": "CoCp(CO)₂ [dicarbonyl(cyclopentadienyl)cobalt]", "note": "CoCp(CO)₂ → Co(C₅H₅)(CO)* + CO*. Its top is a constrained structure, and no saddle. Somewhere on its path inhibitors have moved across the face, with no barrier calculated for that.", "r²SCAN+rVV10": -0.47, "rev-vdW-DF2": -0.32, "optB88-vdW": -0.42}, {"member": "CoCp₂ [bis(cyclopentadienyl)cobalt]", "note": "CoCp₂ → C₁₀H₉Co* + H*, by C–H scission. Somewhere on its path inhibitors have moved across the face, with no barrier calculated for that.", "r²SCAN+rVV10": 0.27, "rev-vdW-DF2": 0.01, "optB88-vdW": -0.1}, {"member": "HfCl₄ [hafnium tetrachloride]", "note": "[C₆H₅N]H* + HfCl₄ → [C₆H₅N]HfCl₃* + HCl, where the inhibitor's group is in square brackets. Its top is a constrained structure, and no saddle. The path was still rising at its top, so the true one may be higher, unless that rise was only the springs' strain.", "r²SCAN+rVV10": -0.33, "rev-vdW-DF2": -0.49, "optB88-vdW": -0.7}, {"member": "MoCl₅ [molybdenum pentachloride]", "note": "The products of scission of its Mo–Cl bond didn't keep their bonds as DFT relaxed them. The products of an attack at the N that anchors the inhibitor, with a ligand going to the face's Co didn't keep their bonds as DFT relaxed them."}, {"member": "MoO₂Cl₂ [dichlorodioxomolybdenum]", "note": "MoO₂Cl₂ → MoO₂Cl* + Cl*. Its top is a constrained structure, and no saddle. Somewhere on its path inhibitors have moved across the face, with no barrier calculated for that.", "r²SCAN+rVV10": -2.64, "rev-vdW-DF2": -2.24, "optB88-vdW": -2.64}, {"member": "Ru(EtCp)₂ [bis(ethylcyclopentadienyl)ruthenium]", "note": "Ru(EtCp)₂ → C₁₄H₁₇Ru* + H*, by C–H scission. Somewhere on its path inhibitors have moved across the face, with no barrier calculated for that.", "r²SCAN+rVV10": 0.44, "rev-vdW-DF2": 0.13, "optB88-vdW": -0.02}]}, {"quantity": "the whole precursor's adsorption energy on the layer with one molecule missing, in eV", "methods_and_checks": ["Plane-wave PAW DFT on slabs in the DFT code. Learned potentials proposed the structures, r²SCAN+rVV10 converged them, and any other method is a single point on those. Energies have no zero-point terms. Each member has the fastest of its searched reactions, by transition-state theory at 250 °C and 10 Pa, so the sort can change along the series. A product can fall back until its by-product leaves, or until a further step uses it up, which is assumed to take a second. An H atom that splits off an arriving molecule on a metal is assumed not to return. The layer is one packing in a small periodic cell, on an ideal slab, and a missing molecule repeats in every cell. A real layer has a range of gaps, and boundaries and dirt, and can spread aside to make room. A co-reactant can also change it, as by hydrolysing a silane's remaining ligands. So these numbers don't say whether a real film grows. No barrier in a layer has been checked against a measurement. Forty cases on layers were searched again, from another seed and with twice the effort. In r²SCAN+rVV10, 76 bound states moved by 0.06 eV on average (5% of the binding), and three were lower by 0.2 to 0.9 eV. 126 reactions' tops moved by 0.15 eV (13% of their mean distance from the gas's level): 12 were lower by 0.2 to 1.3 eV, and 14 higher by 0.2 to 1.0. So the fastest rate at 250 °C moved over a hundredfold on 17 of 75 faces. Both searches share their potentials and their rules for sites, and can miss the same path. These are calculated steps on ideal slabs, and no forecast of whether or where a film grows, even where the methods agree. A rule that we built on such steps called 22 of 50 published cases of selective deposition rightly (44%), where always saying “no selectivity” gets 25."], "members": [{"member": "CoCp(CO)₂ [dicarbonyl(cyclopentadienyl)cobalt]", "r²SCAN+rVV10": -2.73, "rev-vdW-DF2": -2.72, "optB88-vdW": -2.67}, {"member": "CoCp₂ [bis(cyclopentadienyl)cobalt]", "r²SCAN+rVV10": -1.02, "rev-vdW-DF2": -1.03, "optB88-vdW": -1.18}, {"member": "HfCl₄ [hafnium tetrachloride]", "r²SCAN+rVV10": -2.54, "rev-vdW-DF2": -2.24, "optB88-vdW": -2.34}, {"member": "MoCl₅ [molybdenum pentachloride]", "r²SCAN+rVV10": -5.11, "rev-vdW-DF2": -4.1, "optB88-vdW": -4.17}, {"member": "MoO₂Cl₂ [dichlorodioxomolybdenum]", "r²SCAN+rVV10": -2.94, "rev-vdW-DF2": -2.66, "optB88-vdW": -2.71}, {"member": "Ru(EtCp)₂ [bis(ethylcyclopentadienyl)ruthenium]", "r²SCAN+rVV10": -1.24, "rev-vdW-DF2": -0.87, "optB88-vdW": -1.19}]}, {"quantity": "the energy of the fastest reaction's top on the layer with one molecule missing, from the reactants, in eV", "methods_and_checks": ["Plane-wave PAW DFT on slabs in the DFT code. Learned potentials proposed the structures, r²SCAN+rVV10 converged them, and any other method is a single point on those. Energies have no zero-point terms. Each member has the fastest of its searched reactions, by transition-state theory at 250 °C and 10 Pa, so the sort can change along the series. A product can fall back until its by-product leaves, or until a further step uses it up, which is assumed to take a second. An H atom that splits off an arriving molecule on a metal is assumed not to return. The layer is one packing in a small periodic cell, on an ideal slab, and a missing molecule repeats in every cell. A real layer has a range of gaps, and boundaries and dirt, and can spread aside to make room. A co-reactant can also change it, as by hydrolysing a silane's remaining ligands. So these numbers don't say whether a real film grows. No barrier in a layer has been checked against a measurement. Forty cases on layers were searched again, from another seed and with twice the effort. In r²SCAN+rVV10, 76 bound states moved by 0.06 eV on average (5% of the binding), and three were lower by 0.2 to 0.9 eV. 126 reactions' tops moved by 0.15 eV (13% of their mean distance from the gas's level): 12 were lower by 0.2 to 1.3 eV, and 14 higher by 0.2 to 1.0. So the fastest rate at 250 °C moved over a hundredfold on 17 of 75 faces. Both searches share their potentials and their rules for sites, and can miss the same path. These are calculated steps on ideal slabs, and no forecast of whether or where a film grows, even where the methods agree. A rule that we built on such steps called 22 of 50 published cases of selective deposition rightly (44%), where always saying “no selectivity” gets 25."], "members": [{"member": "CoCp(CO)₂ [dicarbonyl(cyclopentadienyl)cobalt]", "note": "CoCp(CO)₂ → Co(C₅H₅)(CO)* + CO*. Its top is a constrained structure, and no saddle.", "r²SCAN+rVV10": -2.69, "rev-vdW-DF2": -2.65, "optB88-vdW": -2.65}, {"member": "CoCp₂ [bis(cyclopentadienyl)cobalt]", "note": "CoCp₂ → C₁₀H₉Co* + H*, by C–H scission.", "r²SCAN+rVV10": -0.66, "rev-vdW-DF2": -0.8, "optB88-vdW": -0.83}, {"member": "HfCl₄ [hafnium tetrachloride]", "note": "HfCl₄ → HfCl₃* + Cl*.", "r²SCAN+rVV10": -2.42, "rev-vdW-DF2": -2.15, "optB88-vdW": -2.22}, {"member": "MoCl₅ [molybdenum pentachloride]", "note": "MoCl₅ → MoCl₄* + Cl*.", "r²SCAN+rVV10": -4.8, "rev-vdW-DF2": -4.22, "optB88-vdW": -4.28}, {"member": "MoO₂Cl₂ [dichlorodioxomolybdenum]", "note": "[C₆H₅N]H* + MoO₂Cl₂ → [C₆H₅N]MoOCl₂(OH)*, where the inhibitor's group is in square brackets, and the product has changes beyond this equation (1 Cl parted from the Mo). It's taken to have no barrier, which DFT didn't test. Somewhere on its path other bonds changed too, or an inhibitor was pushed up."}, {"member": "Ru(EtCp)₂ [bis(ethylcyclopentadienyl)ruthenium]", "note": "Ru(EtCp)₂ → C₁₄H₁₇Ru* + H*, by C–H scission.", "r²SCAN+rVV10": -0.7, "rev-vdW-DF2": -0.58, "optB88-vdW": -0.71}]}]}